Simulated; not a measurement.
{"series": "Cu at the Σ5 (310)[001] symmetric tilt boundary of bcc metals", "what_changes": "the host", "about": "These values are gathered from the members' own records, and the series may have further members that aren't given here. A pair of members is compared in the methods that have both. The methods disagree on it if two put it in opposite orders, each by more than any stated margin, and it's otherwise too close to tell if one is within that margin. Signs are counted likewise. A percentage is null where the mean size is within the margin. Agreement between methods doesn't show that they're right.", "quantities": [{"quantity": "segregation energy, in eV: the guest's lowest form at the boundary less its lowest in the bulk, so negative where it's bound", "methods_and_checks": ["r²SCAN relaxations, from a learned potential's search, with the other methods as single points on those structures, scaled to their own lattices. They're at 0 K, with one guest in a small periodic cell. In our tests on 14 cases in metals, twice the area moved the lowest segregation energy by 0.04 eV on average (6% of the mean size, and at most 0.20 eV), and the change in the work of separation by 0.05 eV on average (5% of the mean size, and at most 0.39 eV). Harder searches on other potentials found a form over 0.05 eV lower, in the bulk or at the boundary, in none of 40 random cases, and on the faces in 1 of 40. This sort missed its lab check, of segregation energies in metals. Differences between guests' enthalpies in one metal were off by 0.43 eV, or 139% of their measured size. The median of three of our higher-energy boundaries stood for a polycrystal. Ours is the lowest site's energy at 0 K, while a measurement is made hot, and averages over many sites."], "members": [{"member": "Mo", "r²SCAN": -0.54, "PBEsol": -0.49, "RPBE": -0.47}, {"member": "Ta", "r²SCAN": -0.81, "PBEsol": -0.83, "RPBE": -0.73}, {"member": "W", "r²SCAN": -0.75, "PBEsol": -0.71, "RPBE": -0.65}], "agreement": {"margin": 0.05, "all methods": {"on_each_member's_sign": {"agree": 3, "disagree": 0}, "on_each_pair's_order": {"agree": 3, "disagree": 0}}, "PBEsol against r²SCAN": {"on_each_member's_sign": {"agree": 3, "disagree": 0}, "on_each_pair's_order": {"agree": 3, "disagree": 0}, "mean_difference": 0.0233, "mean_absolute_difference_as_percent_of_the_mean_size": 5.2, "mean_absolute_difference_in_changes_between_members_as_percent_of_their_mean_size": 25.9}, "RPBE against r²SCAN": {"on_each_member's_sign": {"agree": 3, "disagree": 0}, "on_each_pair's_order": {"agree": 3, "disagree": 0}, "mean_difference": 0.0833, "mean_absolute_difference_as_percent_of_the_mean_size": 11.9, "mean_absolute_difference_in_changes_between_members_as_percent_of_their_mean_size": 11.1}}}, {"quantity": "change in the ideal work of separation, in eV for each guest, when the boundary is parted into two free faces, with the guest in its lowest form on or just under either face", "methods_and_checks": ["r²SCAN relaxations, from a learned potential's search, with the other methods as single points on those structures, scaled to their own lattices. They're at 0 K, with one guest in a small periodic cell. In our tests on 14 cases in metals, twice the area moved the lowest segregation energy by 0.04 eV on average (6% of the mean size, and at most 0.20 eV), and the change in the work of separation by 0.05 eV on average (5% of the mean size, and at most 0.39 eV). Harder searches on other potentials found a form over 0.05 eV lower, in the bulk or at the boundary, in none of 40 random cases, and on the faces in 1 of 40. This sort passed its lab check, of the sign of a guest's effect on cohesion in metals. Most of those measurements are loose, and the size of the change is unchecked."], "members": [{"member": "Mo", "r²SCAN": -1.08, "PBEsol": -1.09, "RPBE": -1.11}, {"member": "Ta", "note": "In r²SCAN, on the faces, the cell without the guest is magnetic, which may be an artefact. ", "r²SCAN": -0.51, "PBEsol": -0.41, "RPBE": -0.56}, {"member": "W", "r²SCAN": -1.5, "PBEsol": -1.44, "RPBE": -1.49}], "agreement": {"margin": 0.05, "all methods": {"on_each_member's_sign": {"agree": 3, "disagree": 0}, "on_each_pair's_order": {"agree": 3, "disagree": 0}}, "PBEsol against r²SCAN": {"on_each_member's_sign": {"agree": 3, "disagree": 0}, "on_each_pair's_order": {"agree": 3, "disagree": 0}, "mean_difference": 0.05, "mean_absolute_difference_as_percent_of_the_mean_size": 5.5, "mean_absolute_difference_in_changes_between_members_as_percent_of_their_mean_size": 11.1}, "RPBE against r²SCAN": {"on_each_member's_sign": {"agree": 3, "disagree": 0}, "on_each_pair's_order": {"agree": 3, "disagree": 0}, "mean_difference": -0.0233, "mean_absolute_difference_as_percent_of_the_mean_size": 2.9, "mean_absolute_difference_in_changes_between_members_as_percent_of_their_mean_size": 6.1}}}]}